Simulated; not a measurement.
{"property": "migration barrier, by several methods", "host": "GaSb", "host_structure": "zinc-blende", "defect": "interstitial Br", "charge": -1, "unpaired_electrons": 0, "definition": "The highest point of the lowest path that was found on which the guest can travel without end in at least one direction, counted from the defect's lowest form (a form is a relaxed local minimum), at a fixed charge and spin. As for diffusion in equilibrium, the path needn't pass through that form, though a guest that starts there has to get out of it first. The guest may take a host atom's site while that atom stays beside it (within 3.3 Å for the lowest form, unless the path has a lower one, and about 4.7 Å on the way, or 0.3 Å more in the larger cell). It leaves out the energy to form the defect, and any trapping at others. That path is r²SCAN's, for travel in all three dimensions. A rough first look in r²SCAN tried the charges +1 and −1. This one was taken as the usual ion. It needn't be the stable one at a given Fermi level.", "in_every_method": "The structures are r²SCAN's, in fixed supercells on the host's r²SCAN lattice, and the other methods' values are at those. A method shares the doubts of those that it builds on. There is no zero-point, thermal or spin–orbit term, and the two functionals have no added dispersion term. The values are for supercells with no spin polarisation, and a state with opposite moments on two parts of the defect can be lower. A charged cell has a uniform background, and no correction, which would nearly cancel in a barrier.", "check_against_measurements": "The measured barriers were of guests and vacancies, mostly in silicon, all under 2.1 eV, and none of a halogen. RPA+ and CCSD(T) came no nearer than r²SCAN. The search can miss a lower form or path, which no later method would mend, and a measured barrier can include trapping or be along a harder direction.", "methods": [{"method": "r²SCAN", "program": "dft", "how": "Plane-wave PAW DFT, on the host's r²SCAN lattice, with the supercell fixed and all atoms free. Forms were relaxed from many starts and joined by climbing-image elastic bands, in r²SCAN at 420 eV, in 64 sites with 2×2×2 k-points. The search then went on from its low forms and hops in 128 sites with one mean-value k-point. In all it took 105 relaxations and 85 bands in r²SCAN. r²SCAN's barrier is from single points on the deciding structures, at 520 eV with 2×2×2 k-points. Those runs were made earlier, and aren't among the times below.", "known_error": "It missed 20 measured barriers in covalent semiconductors by 0.11 eV on average (at worst 0.75 too low).", "doubts": ["Some of these results are doubtful; see the notes after them."], "barrier_eV": 0.86, "notes_on_the_results": {"doubts": ["In r²SCAN, at the highest saddle, a mostly filled level lies 0.26 eV above the host's conduction edge, so with that method's gap the defect may not hold this charge there."]}}, {"method": "HSE06", "program": "dft", "how": "r²SCAN's value, plus the change from r²SCAN to HSE06 in self-consistent single points, in 64 sites at 520 eV with 2×2×2 k-points.", "known_error": "It missed 20 measured barriers in covalent semiconductors by 0.14 eV on average (at worst 0.76 too low).", "barrier_eV": 0.83}, {"method": "RPA+ on r²SCAN's orbitals", "program": "dft", "how": "r²SCAN's value, plus the change from r²SCAN to exact exchange with random-phase correlation and a local short-range correction, evaluated once on r²SCAN's orbitals. That is for the whole cell of 64 sites at 500 eV, without the cores' correlation, at the one k-point (½, ½, 0).", "known_error": "It missed 19 measured barriers in covalent semiconductors by 0.11 eV on average (at worst 0.78 too low). Another k-point moved its change by up to 0.24 eV in a test with a small gap, and by 0.03 or less in four others.", "barrier_eV": 0.85, "each_run_with_its_scf": ["31.7 minutes on 32 vCPUs, with 29 GiB", "41.3 minutes on 32 vCPUs, with 29 GiB"]}, {"method": "RPA+ on HSE06's orbitals", "program": "dft", "how": "HSE06's value, plus the change from HSE06 to exact exchange with random-phase correlation and a local short-range correction, evaluated once on HSE06's orbitals. That is for the whole cell of 64 sites at 500 eV, without the cores' correlation, at the one k-point (½, ½, 0).", "known_error": "It missed 20 measured barriers in covalent semiconductors by 0.11 eV on average (at worst 0.77 too low). Other k-points moved its change by up to 0.05 eV in five hops in Si and Ge.", "barrier_eV": 0.89, "each_run_with_its_scf": ["50.1 minutes on 32 vCPUs, with 37 GiB", "164.9 minutes on 32 vCPUs, with 37 GiB"]}, {"method": "CCSD(T) embedded in RPA+", "program": "dft", "how": "The value in RPA+ on HSE06's orbitals, plus the change when coupled cluster with singles, doubles and perturbative triples replaces it for a region around the defect, in the same cell and at the same k-point. It keeps about 8 to 11 virtual natural orbitals for each occupied one, with an MP2 correction for more. The rest of the crystal stays in RPA+.", "known_error": "It missed 20 measured barriers in covalent semiconductors by 0.11 eV on average (at worst 0.73 too low). A larger region or more virtual orbitals moved it by up to 0.03 eV in five simple closed-shell hops.", "why_null": "It wasn't run, since a region of whole shells, with all the nearest neighbours of the atoms that change, would have over about 48 occupied orbitals, the limit that was set for these machines' memory.", "barrier_eV": null}], "structures": {"about": "r²SCAN's places in the smaller cell, in Å, of the atoms near the change, at the minimum and then at the saddle, where like atoms are paired by nearness. The saddle needn't lie beside the minimum, so the arrows needn't show a single hop, and an atom's periodic image may be nearer to the guest than the place that is shown.", "unit_cell_ang": [[6.132, 0.0, 0.0], [0.0, 6.132, 0.0], [0.0, 0.0, 6.132]], "supercell_ang": [[0.0, 0.0, 12.265], [12.265, 0.0, 0.0], [0.0, 12.265, 0.0]], "atoms": ["Br 0.00 0.00 0.00 → 1.68 0.50 -0.34", "Ga -2.00 1.96 -2.35 → -2.88 2.81 -1.71", "Sb -2.10 2.06 0.24 → -1.46 1.33 -0.12", "Ga -0.29 0.25 -2.43 → -0.03 0.18 -2.04", "Sb -4.14 4.09 0.14 → -4.29 4.25 -0.07", "Sb -4.26 1.05 -3.30 → -4.24 1.11 -3.20", "Sb -1.09 4.22 -3.30 → -1.19 4.22 -3.21", "Ga -2.89 -0.24 1.49 → -2.73 -0.42 1.40", "Ga 0.20 2.85 1.50 → 0.35 2.62 1.41", "Ga 3.36 -0.55 1.30 → 3.55 -0.62 1.53", "Sb 2.07 -2.12 -0.39 → 2.15 -2.42 0.14", "Ga 3.43 2.61 -1.59 → 3.43 2.62 -1.67", "Sb 1.99 1.16 -3.29 → 1.89 1.33 -3.48"]}, "run_times": ["r²SCAN single point, in the DFT code, 2 runs (65 atoms): 31 s each on 16 vCPUs (AMD EPYC).", "HSE06 single point, in the DFT code, 2 runs (65 atoms): 292 to 402 s each on 16 vCPUs (AMD EPYC, Intel Xeon).", "RPA+ single point on r²SCAN's orbitals, in the DFT code, 2 runs (65 atoms): 1,903 to 2,480 s each on 32 vCPUs (AMD EPYC).", "RPA+ single point on HSE06's orbitals, in the DFT code, 2 runs (65 atoms): 3,005 to 9,896 s each on 32 vCPUs (AMD EPYC, Intel Xeon)."]}